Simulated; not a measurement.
{"material": "I4/mmm SnF₄(001) on P6₃/mmc SrCuAs(10-10)", "family": "junctions of semiconductors and insulators", "design": {"substrate": "SrCuAs", "film": "SnF4", "fit": 1}, "method": "One abrupt interface between two stoichiometric slabs in vacuum, at 0 K, with the film strained to the substrate. Indices are on the axes of each space group's standard setting. Each crystal was relaxed beforehand in r²SCAN+rVV10 in VASP. The learned potential PET-MAD ranked its faces and endings, and with D3 chose the arrangement, and but for magnetic metals and some other magnets set the film's thinning and inner displacements and each slab's far face, which DFT holds as they are. r²SCAN+rVV10 in our DFT code (PAW, 480 eV, dipole correction) relaxed up to 6 Å on each side of the interface, and the same atoms of each slab alone, for up to three pairs of endings. The values are those of the pair with the highest work of separation less the cost of its two cuts, which is the potential's less what the bare slabs gain in DFT. Band edges are those of the unstrained bulk crystals in HSE06, plus any spin–orbit shift from r²SCAN in VASP, lined up by the atoms' potentials in each slab's middle, and followed to the interface along any field there.", "check_against_measurements": {"summary": "The valence offsets were compared with published measurements on 103 pairs, whatever face was measured, and the conduction offsets on 40, many of them derived from measured gaps. They were 0.91 and 0.93 eV off (root mean square). Half of the valence offsets were within 0.38 eV, but 19 missed by over 1 eV, and the worst by 3.9 eV. Sorted afterwards, those with a face that is said to be made neutral by a partly filled plane, or with a warning of a field, did no better than predicting no change, and those with a gap of over 6 eV were about 1.2 eV off. The work and the dipole are unchecked. About a fifth of the library was added after this comparison: most of its magnets, ordered alloys and semimetals, every crystal of over 24 atoms, and those with Pr, Nd or a noble gas.", "properties": {"valence offset": {"bar": "missed, with a mean error in a change of 0.92 eV, against a bar of 0.35 and 1.76 for predicting no change", "least_change_taken_as_resolved": "0.95 eV"}, "conduction offset": {"bar": "missed, with a mean error in a change of 0.70 eV, against a bar of 0.35 and 1.42 for predicting no change", "least_change_taken_as_resolved": "0.95 eV"}}}, "known_limit": "Our DFT code often warns that a k-mesh, which is shifted off Γ, lacks the crystal's symmetry. For 107 bulk crystals with that warning, the HSE06 gaps were within 0.1 eV of VASP's. Its effect on the slabs is untested.", "warnings": ["Nothing tests how far the two crystals would react in time, or whether this interface could be grown. Other faces, endings or oxygen contents can give very different values."], "caution": "Some of these results are doubtful; see the notes after them.", "substrate": {"formula": "SrCuAs", "space_group": "P6_3/mmc", "lattice_lengths_A": [4.242, 4.242, 8.512], "face": "(10-10)", "cells_in_the_ending": 1, "outer_planes_before_relaxing": "Cu, As at 1.2 Å, Sr₂ at 2.4 Å", "on_the_relaxed_bare_face": "each element's outermost atom lies at a depth of 0.0 Å for Cu, 0.8 Å for As and 2.1 Å for Sr", "hse06_gap_eV": 0.52, "r2scan_rvv10_gap_without_spin_orbit_coupling_eV": 0.11, "spin_orbit_coupling_included": true, "bare_ionisation_energy_eV": 3.53, "bare_electron_affinity_eV": 3.0}, "film": {"formula": "SnF4", "space_group": "I4/mmm", "lattice_lengths_A": [4.065, 4.065, 7.606], "face": "(001)", "cells_in_the_ending": 1, "outer_planes_before_relaxing": "F, SnF₂ at 1.9 Å", "on_the_relaxed_bare_face": "each element's outermost atom lies at a depth of 0.0 Å for F and 1.9 Å for Sn", "note": "The lattice lengths are the unstrained crystal's, and the bare levels the strained film's.", "hse06_gap_eV": 5.54, "r2scan_rvv10_gap_without_spin_orbit_coupling_eV": 4.07, "spin_orbit_coupling_included": true, "bare_ionisation_energy_eV": 12.12, "bare_electron_affinity_eV": 6.58}, "fit": "2 cells of SnF₄(001) on 1 of SrCuAs(10-10), with [100] along [1-210], in 36.1 Å² and 86 atoms; the film is strained by +4.7% and +4.4% in the plane and −0.9% along its normal", "values": {"valence_offset_eV": -4.96, "conduction_offset_eV": 0.06, "work_of_separation_J_per_m2": 1.37, "shortest_distance_across_A": 2.23, "interface_dipole_eV": 3.64, "alignment": "between types I and II, as the two conduction edges are nearly level"}, "standard_errors": {"valence_offset_eV": 0.2, "conduction_offset_eV": 0.2, "interface_dipole_eV": 0.2}, "definitions": {"valence_offset_eV": "The film's valence edge less the substrate's.", "conduction_offset_eV": "The film's conduction edge less the substrate's.", "work_of_separation_J_per_m2": "The energy to part the interface into two relaxed slabs, with the film still strained.", "shortest_distance_across_A": "The shortest distance between an atom of the substrate and one of the film.", "interface_dipole_eV": "How far joining raises the film's levels against the substrate's, from where a common vacuum level puts them.", "standard_errors": "Rough allowances for tied endings, a field in a slab, charge in r²SCAN's bands or a semimetal's gap on the k-mesh. They aren't statistical, and leave out the method's own error."}, "search": ["the learned potential PET-MAD, with D3's dispersion, relaxed 32 placings, and has a work of separation of 1.58 J/m² for this one", "SrCuAs ends, before relaxing and in one cell of its face, in Cu, As at 1.2 Å, Sr₂ at 2.4 Å", "SnF₄ ends, before relaxing and in one cell of its face, in F, SnF₂ at 1.9 Å"], "other_endings": [], "bonding": "shortest distance across 2.23 Å (F–Sr, the film's atom first); contacts within 1.17 times their covalent radii and 0.7 Å of both atoms' shortest: F–Sr 11.1 per nm² at 2.23–2.61 Å, Sn–Cu 2.8 per nm² at 2.62 Å", "structure": {"cell_A": [[4.242, 0.0, 0.0], [0.0, 8.512, 0.0], [0.0, 0.0, 56.0]], "symbols": "Cu As Sr Sr Cu As Cu As Sr Sr Cu As Cu As Sr Sr Cu As Cu As Sr Sr Cu As Cu As Sr Sr Cu As Cu As Sr Sr As Cu F Sn F F F F Sn F F F F Sn F F F F Sn F F F F Sn F F F F Sn F F F F Sn F F F F Sn F F F F Sn F F F F Sn F F F", "substrate_atoms": 36, "positions_from_the_learned_potential_A": [[2.12, 6.38, 7.14], [4.24, 6.38, 7.98], [2.12, 0.02, 9.25], [2.12, 4.23, 9.24], [4.24, 6.38, 10.41], [0.0, 2.13, 10.37], [2.12, 2.13, 11.64], [2.12, 6.38, 11.63], [0.0, 0.0, 12.86], [0.0, 4.26, 12.86], [2.12, 6.38, 14.08], [2.12, 2.13, 14.08], [0.0, 2.13, 15.3], [0.0, 6.38, 15.3], [2.12, 0.0, 16.53], [2.12, 4.26, 16.53], [4.24, 6.38, 17.75], [4.24, 2.13, 17.75], [2.12, 2.13, 18.98], [2.12, 6.38, 18.98], [0.0, 0.0, 20.2], [0.0, 4.26, 20.2], [2.12, 6.38, 21.43], [2.12, 2.13, 21.43], [0.0, 2.13, 22.65], [0.0, 6.38, 22.65], [2.11, 8.5, 23.91], [2.12, 4.27, 23.94], [4.24, 6.34, 25.13], [4.24, 2.16, 25.08], [2.12, 2.23, 26.27], [2.11, 6.38, 26.23], [4.15, 8.48, 27.49], [0.13, 4.91, 28.51], [1.97, 2.18, 28.6], [4.06, 1.92, 29.69], [2.46, 1.15, 48.86], [2.46, 1.15, 46.99], [2.46, 7.54, 47.0], [0.34, 1.16, 47.0], [2.46, 5.41, 45.11], [0.34, 7.54, 44.97], [0.35, 7.54, 43.09], [0.35, 1.15, 43.09], [2.47, 7.54, 43.1], [0.35, 7.54, 41.21], [2.47, 1.15, 41.21], [2.47, 1.15, 39.33], [2.47, 7.54, 39.33], [0.35, 1.15, 39.33], [2.47, 5.41, 37.44], [0.35, 7.54, 37.45], [0.35, 7.54, 35.56], [0.35, 1.15, 35.56], [2.47, 7.54, 35.56], [0.35, 7.5, 33.66], [2.59, 1.1, 33.66], [2.7, 1.11, 31.75], [2.45, 7.39, 31.58], [0.66, 1.09, 31.6], [2.3, 5.26, 29.85], [2.46, 5.41, 48.86], [2.46, 5.4, 46.99], [2.46, 3.28, 47.0], [0.34, 5.41, 47.0], [2.46, 1.15, 45.11], [0.34, 3.28, 44.97], [0.35, 3.28, 43.09], [0.35, 5.41, 43.09], [2.47, 3.28, 43.1], [0.35, 3.28, 41.21], [2.47, 5.41, 41.21], [2.47, 5.41, 39.33], [2.47, 3.28, 39.33], [0.35, 5.41, 39.33], [2.47, 1.16, 37.44], [0.35, 3.28, 37.45], [0.35, 3.28, 35.56], [0.35, 5.41, 35.56], [2.47, 3.28, 35.56], [0.34, 3.31, 33.66], [2.42, 5.5, 33.73], [2.34, 5.43, 31.85], [2.41, 3.47, 31.77], [0.24, 5.34, 31.55], [0.16, 7.07, 29.2]], "relaxed_positions_A": [[2.12, 6.38, 7.14], [4.24, 6.38, 7.98], [2.12, 0.02, 9.25], [2.12, 4.23, 9.24], [4.24, 6.38, 10.41], [0.0, 2.13, 10.37], [2.12, 2.13, 11.64], [2.12, 6.38, 11.63], [0.0, 0.0, 12.86], [0.0, 4.26, 12.86], [2.12, 6.38, 14.08], [2.12, 2.13, 14.08], [0.0, 2.13, 15.3], [0.0, 6.38, 15.3], [2.12, 0.0, 16.53], [2.12, 4.26, 16.53], [4.24, 6.38, 17.75], [4.24, 2.13, 17.75], [2.12, 2.13, 18.98], [2.12, 6.38, 18.98], [0.0, 0.0, 20.2], [0.0, 4.26, 20.2], [2.12, 6.38, 21.43], [2.12, 2.13, 21.43], [0.0, 2.13, 22.65], [0.0, 6.38, 22.65], [2.12, 8.5, 23.91], [2.12, 4.27, 23.93], [4.24, 6.33, 25.14], [4.23, 2.16, 25.07], [2.12, 2.2, 26.22], [2.12, 6.38, 26.21], [4.17, 8.48, 27.5], [0.11, 4.91, 28.45], [1.97, 2.21, 28.57], [4.08, 1.97, 29.68], [2.45, 1.13, 48.81], [2.45, 1.13, 46.94], [2.45, 7.52, 46.95], [0.33, 1.14, 46.95], [2.45, 5.39, 45.06], [0.33, 7.53, 44.93], [0.34, 7.52, 43.05], [0.34, 1.14, 43.05], [2.46, 7.52, 43.05], [0.34, 7.52, 41.16], [2.46, 1.14, 41.17], [2.46, 1.14, 39.28], [2.46, 7.52, 39.28], [0.34, 1.14, 39.28], [2.46, 5.4, 37.39], [0.34, 7.52, 37.4], [0.34, 7.52, 35.51], [0.34, 1.14, 35.51], [2.46, 7.52, 35.51], [0.34, 7.46, 33.63], [2.6, 1.09, 33.6], [2.63, 1.13, 31.69], [2.43, 7.4, 31.58], [0.58, 1.04, 31.76], [2.29, 5.27, 29.83], [2.45, 5.39, 48.81], [2.45, 5.39, 46.94], [2.45, 3.27, 46.95], [0.33, 5.4, 46.95], [2.45, 1.14, 45.06], [0.33, 3.27, 44.93], [0.34, 3.27, 43.05], [0.34, 5.4, 43.05], [2.46, 3.27, 43.05], [0.34, 3.27, 41.16], [2.46, 5.4, 41.17], [2.46, 5.4, 39.28], [2.46, 3.27, 39.28], [0.34, 5.4, 39.28], [2.46, 1.14, 37.39], [0.34, 3.27, 37.4], [0.34, 3.27, 35.51], [0.34, 5.4, 35.51], [2.46, 3.27, 35.51], [0.33, 3.31, 33.63], [2.41, 5.49, 33.7], [2.33, 5.44, 31.82], [2.39, 3.47, 31.76], [0.23, 5.36, 31.56], [0.14, 7.06, 29.2]], "largest_force_eV_per_A": 0.018}, "notes_on_the_results": {"warnings": ["The slab of SrCuAs carries a field, by which its levels are put 0.15 eV higher at the interface than in its middle. The values are less sure for that.", "In the slab of SnF₄, the elements' potentials have shifted from the bulk's by amounts that differ by 0.48 eV, and their mean places its edges.", "In r²SCAN's narrower gaps the two crystals' bands overlap, so charge that passes between them may make the offsets too small.", "The joined cell has rearranged, moving an atom of F in SnF₄ by 3.3 Å, and another search could end elsewhere.", "The crystals have begun to react or mix, and the values include that. These atoms have lost at least half of their shortest bonds to their own crystal, and are bonded to the other: 1 F of SnF₄ (from Sn to Sr)."]}, "run_times": ["structure search with the learned potential PET-MAD and D3 (86 atoms): 155 s on 16 vCPUs (AMD EPYC).", "r²SCAN+rVV10 potentials and edges of a bulk crystal in our DFT code, 2 runs (5 to 6 atoms): 5 to 8 s each on 16 vCPUs (AMD EPYC).", "HSE06 band edges of a bulk crystal in our DFT code, 2 runs (5 to 6 atoms): 6 to 10 s each on 16 vCPUs (AMD EPYC).", "r²SCAN+rVV10 relaxation of a slab in our DFT code, 3 runs (36 to 86 atoms): 53 to 339 s each on 16 vCPUs (Intel Xeon).", "r²SCAN+rVV10 single point of a slab in our DFT code, 3 runs (36 to 86 atoms): 50 to 307 s each on 16 vCPUs (Intel Xeon)."]}